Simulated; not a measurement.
{"series": "Selective deposition: Ru(EtCp)₂ [bis(ethylcyclopentadienyl)ruthenium] on a layer of nPrCOOH [butanoic acid] on each surface", "what_changes": "the surface", "about": "These values are gathered from the members' own records, and the series may have further members that aren't given here. A pair of members is compared in the methods that have both. The methods disagree on it if two put it in opposite orders, each by more than any stated margin, and it's otherwise too close to tell if one is within that margin. Signs are counted likewise. A percentage is null where the mean size is within the margin. Agreement between methods doesn't show that they're right.", "quantities": [{"quantity": "the whole precursor's adsorption energy on the full layer, in eV", "methods_and_checks": ["Plane-wave PAW DFT on slabs in the DFT code. Learned potentials proposed the structures, r²SCAN+rVV10 converged them, and any other method is a single point on those. Energies have no zero-point terms. Each member has the fastest of its searched reactions, by transition-state theory at 250 °C and 10 Pa, so the sort can change along the series. A product can fall back until its by-product leaves, or until a further step uses it up, which is assumed to take a second. An H atom that splits off an arriving molecule on a metal is assumed not to return. The layer is one packing in a small periodic cell, on an ideal slab, and a missing molecule repeats in every cell. A real layer has a range of gaps, and boundaries and dirt, and can spread aside to make room. A co-reactant can also change it, as by hydrolysing a silane's remaining ligands. So these numbers don't say whether a real film grows. No barrier in a layer has been checked against a measurement. Forty cases on layers were searched again, from another seed and with twice the effort. In r²SCAN+rVV10, 76 bound states moved by 0.06 eV on average (5% of the binding), and three were lower by 0.2 to 0.9 eV. 126 reactions' tops moved by 0.15 eV (13% of their mean distance from the gas's level): 12 were lower by 0.2 to 1.3 eV, and 14 higher by 0.2 to 1.0. So the fastest rate at 250 °C moved over a hundredfold on 17 of 75 faces. Both searches share their potentials and their rules for sites, and can miss the same path. These are calculated steps on ideal slabs, and no forecast of whether or where a film grows, even where the methods agree. A rule that we built on such steps called 22 of 50 published cases of selective deposition rightly (44%), where always saying “no selectivity” gets 25."], "members": [{"member": "amorphous SiO₂ with 4.1 OH per nm²", "r²SCAN+rVV10": -0.85, "rev-vdW-DF2": -0.8, "optB88-vdW": -1.17, "HSE06-D3(BJ)": -0.9, "ωB97M-V": -0.99}, {"member": "bare Ru(0001)", "r²SCAN+rVV10": -0.54, "rev-vdW-DF2": -0.5, "optB88-vdW": -0.74}, {"member": "methylated amorphous SiO₂ (a model of SiOCH), with 2.8 Si–CH₃ and 1.4 OH per nm²", "r²SCAN+rVV10": -0.69, "rev-vdW-DF2": -0.62, "optB88-vdW": -0.91, "HSE06-D3(BJ)": -0.77, "ωB97M-V": -0.78}]}, {"quantity": "the energy of the fastest reaction's top on the full layer, from the reactants, in eV"}, {"quantity": "the whole precursor's adsorption energy on the layer with one molecule missing, in eV", "methods_and_checks": ["Plane-wave PAW DFT on slabs in the DFT code. Learned potentials proposed the structures, r²SCAN+rVV10 converged them, and any other method is a single point on those. Energies have no zero-point terms. Each member has the fastest of its searched reactions, by transition-state theory at 250 °C and 10 Pa, so the sort can change along the series. A product can fall back until its by-product leaves, or until a further step uses it up, which is assumed to take a second. An H atom that splits off an arriving molecule on a metal is assumed not to return. The layer is one packing in a small periodic cell, on an ideal slab, and a missing molecule repeats in every cell. A real layer has a range of gaps, and boundaries and dirt, and can spread aside to make room. A co-reactant can also change it, as by hydrolysing a silane's remaining ligands. So these numbers don't say whether a real film grows. No barrier in a layer has been checked against a measurement. Forty cases on layers were searched again, from another seed and with twice the effort. In r²SCAN+rVV10, 76 bound states moved by 0.06 eV on average (5% of the binding), and three were lower by 0.2 to 0.9 eV. 126 reactions' tops moved by 0.15 eV (13% of their mean distance from the gas's level): 12 were lower by 0.2 to 1.3 eV, and 14 higher by 0.2 to 1.0. So the fastest rate at 250 °C moved over a hundredfold on 17 of 75 faces. Both searches share their potentials and their rules for sites, and can miss the same path. These are calculated steps on ideal slabs, and no forecast of whether or where a film grows, even where the methods agree. A rule that we built on such steps called 22 of 50 published cases of selective deposition rightly (44%), where always saying “no selectivity” gets 25."], "members": [{"member": "amorphous SiO₂ with 4.1 OH per nm²", "r²SCAN+rVV10": -0.81, "rev-vdW-DF2": -0.71, "optB88-vdW": -1.06, "HSE06-D3(BJ)": -0.79, "ωB97M-V": -0.91}, {"member": "bare Ru(0001)", "r²SCAN+rVV10": -0.52, "rev-vdW-DF2": -0.43, "optB88-vdW": -0.69}]}, {"quantity": "the energy of the fastest reaction's top on the layer with one molecule missing, from the reactants, in eV"}]}